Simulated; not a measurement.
{"reaction": "SnCl4 + H → SnCl3 + HCl", "what": "Abstraction in the gas: H takes Cl from Sn.", "about": "One reaction of two uncharged molecules in the gas. The first is a precursor for atomic layer or chemical vapour deposition, a fragment of one or the product of its earlier exchanges, and the other a co-reactant, etchant, by-product or radical that it may meet. Such reactions run where doses overlap, and are only analogues of those on a surface. The reaction was listed by rule, so the same pair may react faster in another way, and its molecules may never have been made. Each is taken as a monomer, though some, such as BH3 and many of Al's, dimerise. Formulas show which atoms are joined, and no multiple bonds.", "method": {"program": "PySCF 2.15.1, in Gaussian basis sets with density fitting. Elements beyond Kr have scalar-relativistic core potentials, and lighter ones no relativity.", "search": "The learned potential OrbMol-v2 searched each molecule's shapes, conformers and spins. It sought the path from random guesses with the bonds half made, and by drawing the free molecules together, and followed each saddle down on both sides. Isomers of one complex are taken to interconvert freely.", "structures": "The lowest few forms of each molecule and the lowest path's saddles were relaxed in ωB97X-D3(BJ), in def2-TZVP with def2-SVP on C and H. So were that path's intermediates, and the reactants' complex and the deepest one where the potential binds them by over 34 kJ/mol, in one whole spin. That functional also gave the harmonic vibrations (by finite differences), the dipoles, the Mayer bond orders and the Hirshfeld charges, whose free atoms are spherical, spin-restricted Hartree–Fock ones.", "energies": "Single points on those structures in def2-TZVPD, with no counterpoise correction. ωB97M-V is the main method, and each molecule has the spin that is lowest in it. Open shells are unrestricted, and so is a singlet saddle, pair's complex or molecule with a partly filled d shell, where ωB97X-D3(BJ) finds that lower. Those states were tested for stability only in that functional, from which the others start. The d⁰ molecules of Cr, Ru and Os were tested too, unless a doubt says otherwise, but are taken as open shells only where all four functionals prefer that by 8 kJ/mol or more, since exact exchange favours it. Other singlet molecules are restricted and untested. r²SCAN has no exact exchange, and usually puts barriers too low. Spin–orbit coupling is left out, but for the levels of free O, OH and halogen atoms, which are from separate first-order PBE0 runs in our DFT code.", "CCSD(T)": "On restricted Hartree–Fock orbitals with a frozen core, in def2-TZVPP, plus MP2's change on going to def2-QZVPP. It isn't extrapolated to a complete basis. Transition metals' outer s and p shells, and the d shells of Ga to Br and In to I, are correlated in these valence bases with no counterpoise correction, which overbinds their saddles and complexes (by up to 26 kJ/mol, or 39%, in a few tests in MP2).", "thermal_terms": "Ideal gases at 1 bar, of rigid rotors with unscaled harmonic vibrations, each in one conformer. The entropy of modes under about 100 cm⁻¹ is damped by Grimme's formula. All the methods share these terms.", "rates": "Transition-state theory from the free reactants over each saddle, with Eckart's tunnelling. That is in series with their meeting, as hard spheres 5 Å across, and with the products' parting, by detailed balance with such a meeting (or for a single product, with its falling apart at kT/h). They're forward rates, in the limit of high pressure, with any complex in a steady state. An error of 10 kJ/mol changes one eightfold at 300 °C. The shared entropies' error can be tenfold too, and isn't in the spread."}, "known_errors": ["Against measurements on small molecules, ωB97M-V missed three of our five marks. Its reaction enthalpies are off by 7 kJ/mol on average (8%) in 27 cases with no transition metal, which passed, and by 20 (24%) in 14 with one, which missed. Its 16 rates of abstraction are off threefold on average, which passed. Its 12 other rates are off twentyfold, and their changes between like cases by 106%, which missed. The worst are its only two of transition metals: Ti(NMe2)4 with NH3 is ten million times too slow, for no known reason, and Fe(CO)4 with H2, which changes spin, 20,000 times too fast. Its 20 activation energies are off by 7 kJ/mol (42%), which missed. In that order CCSD(T), which lacks that Ti case, is off by 6%, 16%, elevenfold, eightfold and 21%. Four more cases have no calculated rate. Nearly all the rates are of silanes and germanes, and none is of Mo, W, Ru, Rh or Ir, nor of an exchange between centres, a silylation, an addition to an oxo or a transfer of O.", "In 47 random cases with a rate, most of them small, a separate search from other random starts gave one over ten times higher in 1 (2%), by 300,000 times, and over ten times lower in 2.", "DFT refines only the potential's lowest saddle for a stage, unless that fails. "], "molecules": {"SnCl4": {"spin": "singlet", "reacting_bonds": ["Sn–Cl 2.28 Å, order 1.04"], "charges_e": ["Sn +0.56"], "dipole_D": 0.02, "symmetry_number": 12}, "H": {"spin": "doublet", "dipole_D": 0.0, "symmetry_number": 1}, "SnCl3": {"spin": "doublet", "charges_e": ["Sn +0.51"], "dipole_D": 2.12, "symmetry_number": 3}, "HCl": {"spin": "singlet", "reacting_bonds": ["H–Cl 1.28 Å, order 0.99"], "dipole_D": 1.26, "symmetry_number": 1}}, "reaction_enthalpy_at_298_K_kJ_mol": {"ωB97M-V": -84.4, "PW6B95-D3(BJ)": -91.5, "PBE0-D3(BJ)": -83.5, "r²SCAN-D4": -91.1, "CCSD(T)": -75.4, "range": "16.1 kJ/mol, 19% of their mean size", "signs": "agree"}, "of_which_zero_point_kJ_mol": 13.3, "reaction_entropy_at_298_K_J_mol_K": 56.6, "ωB97M-V_reaction_free_energy_at_1_bar_kJ_mol": {"100 °C": -105.6, "200 °C": -111.2, "300 °C": -116.4, "400 °C": -121.4}, "paths": [{"whole_spin": "doublet", "tries": 240, "path": "The lowest found. A lower one may exist.", "stages": [{"saddle_between": "the reactants' complex and the products' complex, by descents in DFT", "imaginary_mode_cm-1": "1120i", "enthalpy_over_the_free_reactants_at_298_K_kJ_mol": {"ωB97M-V": 32.3, "PW6B95-D3(BJ)": 15.4, "PBE0-D3(BJ)": 12.2, "r²SCAN-D4": -3.2, "CCSD(T)": 33.6, "range": "36.8 kJ/mol, 190% of their mean size", "signs": "differ"}, "of_which_zero_point_kJ_mol": 1.9, "entropy_at_298_K_J_mol_K": -76.7, "parting": ["Sn–Cl 2.38 Å, order 0.82"], "forming": ["H–Cl 1.72 Å, order 0.28"], "charge_on_the_first_reactants_atoms_e": -0.04, "spin_on_them": 0.42, "structure_Å": "Sn 0.00 0.00 0.00; Cl -0.16 2.28 -0.06; Cl 1.97 -0.63 -0.98; Cl -0.06 -0.76 2.26; Cl -1.74 -0.90 -1.19; H -0.06 -1.29 3.90"}]}], "rates": {"°C": [100, 200, 300, 400], "log10_rate_constant_cm3_per_molecule_and_s": {"ωB97M-V": [-14.6, -13.6, -13.0, -12.5], "PW6B95-D3(BJ)": [-12.3, -11.8, -11.4, -11.2], "PBE0-D3(BJ)": [-11.8, -11.4, -11.2, -10.9], "r²SCAN-D4": [-10.0, -10.0, -9.9, -9.9], "CCSD(T)": [-14.8, -13.8, -13.1, -12.6], "range": [4.8, 3.8, 3.2, 2.7]}, "ωB97M-V_log10_chance_per_collision": [-5.9, -5.0, -4.4, -4.0], "ωB97M-V_limited_at_300_°C_by": "a saddle", "ωB97M-V_tunnelling_factor_at_the_highest_saddle": [2.3, 1.7, 1.4, 1.3]}, "run_times": ["search over shapes, conformers and spins, with the learned potential OrbMol-v2, 3 runs (2 to 5 atoms): 10 to 13 s each on 4 vCPUs (AMD EPYC, Intel Xeon).", "ωB97X-D3(BJ) relaxations and vibrations, and single points in four functionals, in PySCF, 2 runs (4 to 5 atoms): 143 to 148 s each on 8 vCPUs (AMD EPYC, Intel Xeon).", "ωB97X-D3(BJ) relaxations and vibrations, and single points in four functionals, in PySCF, 2 runs (1 to 2 atoms): 3 to 8 s each on 4 vCPUs (AMD EPYC).", "search for a reaction's path, with the learned potential OrbMol-v2, 2 runs (6 atoms): 115 to 167 s each on 16 vCPUs (AMD EPYC).", "ωB97X-D3(BJ) saddle search and vibrations, and single points in four functionals, in PySCF (6 atoms): 1,302 s on 8 vCPUs (Intel Xeon).", "CCSD(T) in a triple-zeta basis, and MP2 in that and a quadruple-zeta one, in PySCF (6 atoms): 1,093 s on 16 vCPUs (AMD EPYC).", "CCSD(T) in a triple-zeta basis, and MP2 in that and a quadruple-zeta one, in PySCF, 2 runs (4 to 5 atoms): 290 to 489 s each on 8 vCPUs (AMD EPYC).", "CCSD(T) in a triple-zeta basis, and MP2 in that and a quadruple-zeta one, in PySCF, 2 runs (1 to 2 atoms): 2 to 4 s each on 4 vCPUs (AMD EPYC)."]}